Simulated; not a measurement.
{"material": "R-3m PdCoO₂(01-12) on Pmc2₁ InGaN₂(100) [wurtzite (11-20)]", "family": "metals on semiconductors and insulators", "design": {"substrate": "InGaN2", "film": "PdCoO2", "fit": 1}, "method": "One abrupt interface between two stoichiometric slabs in vacuum, at 0 K, with the film strained to the substrate. Indices are on the axes of each space group's standard setting. Each crystal was relaxed beforehand in r²SCAN+rVV10 in VASP. The learned potential PET-MAD ranked its faces and endings, and with D3 chose the arrangement, and but for magnetic metals and some other magnets set the film's thinning and inner displacements and each slab's far face, which DFT holds as they are. r²SCAN+rVV10 in our DFT code (PAW, 480 eV, dipole correction) relaxed up to 6 Å on each side of the interface, and the same atoms of each slab alone, for up to three pairs of endings. The values are those of the pair with the highest work of separation less the cost of its two cuts, which is the potential's less what the bare slabs gain in DFT. Band edges are those of the unstrained bulk crystals in HSE06, plus any spin–orbit shift from r²SCAN in VASP, lined up by the atoms' potentials in each slab's middle, and followed to the interface along any field there.", "check_against_measurements": {"summary": "The barriers were compared with published measurements on 249 pairs, whatever face was measured and with a pair's two barriers related by its measured gap, and were 0.45 eV off for electrons and 0.53 for holes (root mean square), with the largest misses on wide gaps. Their differences between two substrates under one metal beat predicting none, though for electrons only narrowly without the gaps of over 5 eV, but those between two metals on one substrate didn't: they were 0.44 eV off against 0.38, though 70% of those measured at 0.2 eV or more had the right sign. The works were compared with those of 62 pairs, mostly from liquid drops on ceramics or glass and then raised by 28% (the median by which the solid metals' calculated surface energies exceed their liquids' measured surface tensions), and were 0.76 J/m² too high on average, most of all on nitrides, SiC and diamond, and their differences were worse than predicting none (1.04 against 0.54 J/m²). The dipole is unchecked. Where two metals' barriers were calculated to differ by 0.65 eV or more, the measured difference was typically a third of that, so a ranking of metals is the calculation's, and may not hold in real contacts. The 25 electron barriers that were calculated at 0.6 eV or less, with 1.5 eV or more for holes, were 0.5 eV too low on average. About a fifth of the library was added after this comparison: most of its magnets, ordered alloys and semimetals, every crystal of over 24 atoms, and those with Pr, Nd or a noble gas. Eleven electron barriers with those metals, seven of them Cr's, were then 0.77 eV off, or 0.43 without Cr on BN, which was 2.2 eV too low. Three more were stopped unfinished.", "properties": {"electron barrier": {"bar": "missed, with an error in a change of substrate of 0.63 eV, against a bar of 0.40 and 1.31 for predicting no change", "least_change_taken_as_resolved": "0.65 eV"}, "hole barrier": {"bar": "missed, with an error in a change of substrate of 0.80 eV, against a bar of 0.40 and 1.71 for predicting no change", "least_change_taken_as_resolved": "0.8 eV"}}, "failed": {"a barrier's change between two metals on one substrate": "an error of 0.44 eV, against a bar of 0.40 and 0.38 for predicting no change", "work of separation": "an error in a change of 1.04 J/m², against a bar of 0.45 and 0.54 for predicting no change"}}, "warnings": ["Under this face, InGaN₂'s ordered cell has planes with unlike shares of In and Ga, where a random alloy's are alike. So its bare levels and the values belong to this ordering and ending, and needn't be the alloy's.", "InGaN₂ is a small ordered cell, which stands for a crystal whose mixed atoms are usually disordered. Its gap and band edges may differ from a random one's by a few tenths of an eV.", "Nothing tests how far the two crystals would react in time, or whether this interface could be grown. Other faces, endings or oxygen contents can give very different values."], "caution": "Some of these results are doubtful; see the notes after them.", "substrate": {"formula": "InGaN2", "space_group": "Pmc2_1", "lattice_lengths_A": [3.341, 5.848, 5.45], "face": "(100)", "cells_in_the_ending": 1, "outer_planes_before_relaxing": "Ga₂N₂, In₂N₂ at 1.7 Å", "on_the_relaxed_bare_face": "each element's outermost atom lies at a depth of 0.0 Å for N, 0.3 Å for Ga and 1.6 Å for In", "hse06_gap_eV": 1.59, "r2scan_rvv10_gap_without_spin_orbit_coupling_eV": 0.82, "spin_orbit_coupling_included": true, "bare_ionisation_energy_eV": 6.71, "bare_electron_affinity_eV": 5.11}, "film": {"formula": "PdCoO2", "space_group": "R-3m", "lattice_lengths_A": [2.817, 2.817, 17.74], "face": "(01-12)", "cells_in_the_ending": 1, "outer_planes_before_relaxing": "O, PdCo at 0.5 Å, O at 1.1 Å, O at 2.4 Å", "on_the_relaxed_bare_face": "each element's outermost atom lies at a depth of 0.0 Å for O, 0.7 Å for Co and 0.7 Å for Pd", "note": "The lattice lengths are the unstrained crystal's, and the bare levels the strained film's.", "bare_work_function_eV": 5.26}, "fit": "2 cells of PdCoO₂(01-12) on 1 of InGaN₂(100), with [2-1-10] along [001], in 31.9 Å² and 96 atoms; the film is strained by −3.3% and −4.6% in the plane and +4.0% along its normal", "values": {"electron_barrier_eV": -0.11, "hole_barrier_eV": 1.7, "work_of_separation_J_per_m2": 1.87, "shortest_distance_across_A": 1.96, "interface_dipole_eV": 0.25}, "standard_errors": {"electron_barrier_eV": 0.2, "hole_barrier_eV": 0.2, "interface_dipole_eV": 0.2}, "definitions": {"electron_barrier_eV": "The substrate's conduction edge less the Fermi level.", "hole_barrier_eV": "The Fermi level less the substrate's valence edge.", "work_of_separation_J_per_m2": "The energy to part the interface into two relaxed slabs, with the film still strained.", "shortest_distance_across_A": "The shortest distance between an atom of the substrate and one of the film.", "interface_dipole_eV": "How far joining raises the film's levels against the substrate's, from where a common vacuum level puts them.", "standard_errors": "Rough allowances for tied endings, a field in a slab, charge in r²SCAN's bands or a semimetal's gap on the k-mesh. They aren't statistical, and leave out the method's own error."}, "search": ["the learned potential PET-MAD, with D3's dispersion, relaxed 32 placings of 2 pairs of endings, and has a work of separation of 1.80 J/m² for this one", "InGaN₂ ends, before relaxing and in one cell of its face, in Ga₂N₂, In₂N₂ at 1.7 Å", "PdCoO₂ ends, before relaxing and in one cell of its face, in O, PdCo at 0.5 Å, O at 1.1 Å, O at 2.4 Å", "InGaN₂'s indices are on its ordered cell's axes, and its (100) is the (11-20) face of its parent wurtzite"], "other_endings": ["in the same DFT with InGaN₂ ending in In₂N₂, Ga₂N₂ at 1.7 Å, which ranks 0.30 J/m² behind: electron barrier 0.27 eV, hole barrier 1.32 eV, dipole +1.05 eV and work of separation 1.56 J/m², with a bare ionisation energy of 5.53 eV for InGaN₂ and Co–N nearest across (its joined cell's furthest atom, of Pd, moved 0.36 Å; less sure, for charge in r²SCAN's own bands)"], "bonding": "shortest distance across 1.96 Å (Co–N, the film's atom first); contacts within 1.17 times their covalent radii and 0.7 Å of both atoms' shortest: Co–N 3.1 per nm² at 1.96 Å, O–Ga 3.1 per nm² at 2.07 Å, Pd–N 3.1 per nm² at 2.31 Å, Pd–Ga 3.1 per nm² at 2.42 Å, Co–Ga 3.1 per nm² at 2.67 Å", "structure": {"cell_A": [[5.45, 0.0, 0.0], [0.0, 5.848, 0.0], [0.0, 0.0, 48.0]], "symbols": "In In N N Ga Ga N N In In N N Ga Ga N N In In N N Ga Ga N N In In N N Ga Ga N N In In N N Ga Ga N N In In N N Ga Ga N N In In N N Ga Ga N N O Co Pd O O Co Pd O O Co Pd O O Co Pd O O Co Pd O O Co Pd O O Co Pd O O Co Pd O O Co Pd O O Co Pd O", "substrate_atoms": 56, "positions_from_the_learned_potential_A": [[0.11, 4.96, 7.07], [2.84, 0.89, 7.07], [2.16, 4.76, 6.96], [4.89, 1.09, 6.96], [2.73, 3.87, 8.58], [0.0, 1.98, 8.58], [4.67, 3.75, 8.57], [1.95, 2.1, 8.57], [0.0, 4.83, 10.28], [2.73, 1.01, 10.28], [2.18, 4.77, 10.28], [4.9, 1.08, 10.28], [2.73, 3.86, 11.94], [0.01, 1.99, 11.94], [4.68, 3.76, 11.94], [1.95, 2.09, 11.94], [0.0, 4.84, 13.61], [2.73, 1.01, 13.61], [2.17, 4.77, 13.61], [4.9, 1.08, 13.61], [2.73, 3.86, 15.28], [0.01, 1.99, 15.28], [4.68, 3.76, 15.28], [1.95, 2.09, 15.28], [0.0, 4.84, 16.95], [2.73, 1.01, 16.95], [2.17, 4.77, 16.95], [4.9, 1.08, 16.95], [2.73, 3.86, 18.62], [0.01, 1.99, 18.62], [4.68, 3.76, 18.62], [1.95, 2.09, 18.62], [0.0, 4.84, 20.29], [2.73, 1.01, 20.29], [2.17, 4.77, 20.29], [4.9, 1.08, 20.29], [2.73, 3.86, 21.96], [0.01, 1.99, 21.96], [4.68, 3.76, 21.96], [1.95, 2.09, 21.96], [0.0, 4.84, 23.63], [2.73, 1.01, 23.63], [2.17, 4.77, 23.63], [4.9, 1.08, 23.63], [2.74, 3.85, 25.27], [0.02, 2.0, 25.24], [4.69, 3.77, 25.33], [1.96, 2.07, 25.34], [0.01, 4.84, 27.02], [2.71, 1.01, 27.08], [2.17, 4.8, 26.93], [4.85, 1.03, 26.83], [2.76, 3.84, 28.46], [0.02, 2.0, 28.32], [4.68, 3.7, 28.67], [1.86, 2.2, 28.66], [2.94, 4.59, 41.04], [1.58, 3.6, 40.37], [2.94, 0.56, 40.33], [2.94, 2.45, 39.77], [1.58, 4.09, 38.58], [2.94, 3.01, 37.95], [1.58, 0.09, 37.93], [1.58, 1.93, 37.3], [2.94, 3.59, 36.14], [1.58, 2.5, 35.5], [2.94, 5.42, 35.5], [2.94, 1.42, 34.87], [1.58, 3.09, 33.7], [2.93, 1.99, 33.06], [1.54, 4.94, 33.05], [1.57, 0.92, 32.37], [2.96, 2.57, 31.28], [1.65, 1.51, 30.5], [2.94, 4.48, 30.8], [3.01, 0.4, 29.98], [0.22, 4.59, 41.04], [4.3, 3.6, 40.37], [0.22, 0.56, 40.33], [0.22, 2.45, 39.77], [4.3, 4.09, 38.58], [0.22, 3.01, 37.95], [4.3, 0.09, 37.93], [4.3, 1.93, 37.3], [0.22, 3.59, 36.14], [4.3, 2.5, 35.5], [0.22, 5.42, 35.5], [0.22, 1.42, 34.85], [4.3, 3.08, 33.71], [0.23, 2.01, 33.04], [4.32, 4.93, 33.12], [4.32, 0.92, 32.46], [0.26, 2.6, 31.2], [4.33, 1.45, 30.66], [0.2, 4.46, 30.51], [0.22, 0.51, 29.79]], "relaxed_positions_A": [[0.11, 4.96, 7.07], [2.84, 0.89, 7.07], [2.16, 4.76, 6.96], [4.89, 1.09, 6.96], [2.73, 3.87, 8.58], [0.0, 1.98, 8.58], [4.67, 3.75, 8.57], [1.95, 2.1, 8.57], [0.0, 4.83, 10.28], [2.73, 1.01, 10.28], [2.18, 4.77, 10.28], [4.9, 1.08, 10.28], [2.73, 3.86, 11.94], [0.01, 1.99, 11.94], [4.68, 3.76, 11.94], [1.95, 2.09, 11.94], [0.0, 4.84, 13.61], [2.73, 1.01, 13.61], [2.17, 4.77, 13.61], [4.9, 1.08, 13.61], [2.73, 3.86, 15.28], [0.01, 1.99, 15.28], [4.68, 3.76, 15.28], [1.95, 2.09, 15.28], [0.0, 4.84, 16.95], [2.73, 1.01, 16.95], [2.17, 4.77, 16.95], [4.9, 1.08, 16.95], [2.73, 3.86, 18.62], [0.01, 1.99, 18.62], [4.68, 3.76, 18.62], [1.95, 2.09, 18.62], [0.0, 4.84, 20.29], [2.73, 1.01, 20.29], [2.17, 4.77, 20.29], [4.9, 1.08, 20.29], [2.73, 3.86, 21.96], [0.01, 1.99, 21.96], [4.68, 3.76, 21.96], [1.95, 2.09, 21.96], [0.0, 4.84, 23.63], [2.73, 1.01, 23.63], [2.17, 4.77, 23.63], [4.9, 1.08, 23.63], [2.74, 3.85, 25.28], [0.02, 1.98, 25.25], [4.68, 3.75, 25.31], [1.96, 2.07, 25.34], [0.0, 4.79, 27.04], [2.71, 1.0, 27.09], [2.16, 4.79, 26.92], [4.85, 0.99, 26.82], [2.74, 3.84, 28.49], [0.03, 1.96, 28.31], [4.64, 3.63, 28.65], [1.85, 2.2, 28.66], [2.95, 4.65, 41.05], [1.59, 3.67, 40.38], [2.95, 0.62, 40.34], [2.96, 2.51, 39.78], [1.59, 4.15, 38.59], [2.95, 3.07, 37.96], [1.59, 0.15, 37.94], [1.59, 1.99, 37.31], [2.96, 3.65, 36.15], [1.59, 2.56, 35.51], [2.96, 5.49, 35.51], [2.95, 1.48, 34.88], [1.6, 3.14, 33.71], [2.95, 2.05, 33.07], [1.57, 5.0, 33.08], [1.58, 0.98, 32.4], [2.96, 2.63, 31.29], [1.66, 1.55, 30.5], [2.93, 4.54, 30.8], [3.02, 0.46, 30.01], [0.23, 4.65, 41.05], [4.32, 3.67, 40.38], [0.23, 0.62, 40.34], [0.23, 2.51, 39.78], [4.32, 4.15, 38.59], [0.23, 3.07, 37.96], [4.32, 0.15, 37.94], [4.32, 1.99, 37.31], [0.23, 3.65, 36.15], [4.32, 2.56, 35.51], [0.23, 5.49, 35.51], [0.23, 1.48, 34.87], [4.32, 3.14, 33.71], [0.24, 2.07, 33.05], [4.32, 4.99, 33.1], [4.33, 0.98, 32.45], [0.27, 2.66, 31.22], [4.32, 1.54, 30.68], [0.22, 4.5, 30.53], [0.2, 0.56, 29.83]], "largest_force_eV_per_A": 0.017}, "notes_on_the_results": {"known_limit": "Against measurements of liquid metals on crystals with a gap, this method's works of separation did worse than predicting no change. They are those of ideal, clean faces, and can be many times the measured ones, above all on diamond, SiC and nitrides. ", "warnings": ["The Fermi level has reached r²SCAN's own conduction band, whose carriers hold it back, so the barriers are less sure. The edges are read just behind the relaxed atoms.", "A negative barrier's size isn't reliable, since the edges were corrected after the charge had settled, and the k-mesh misses the band's extremum. It means that there is little or no barrier, and that the other is about the gap."]}, "run_times": ["structure search with the learned potential PET-MAD and D3 (96 atoms): 189 s on 16 vCPUs (Intel Xeon).", "r²SCAN+rVV10 potentials and edges of a bulk crystal in our DFT code (8 atoms): 4 s on 16 vCPUs (AMD EPYC).", "HSE06 band edges of a bulk crystal in our DFT code (8 atoms): 22 s on 16 vCPUs (AMD EPYC).", "r²SCAN+rVV10 relaxation of a slab in our DFT code, 5 runs (40 to 96 atoms): 38 to 333 s each on 16 vCPUs (AMD EPYC, Intel Xeon).", "r²SCAN+rVV10 single point of a slab in our DFT code, 5 runs (40 to 96 atoms): 41 to 236 s each on 16 vCPUs (AMD EPYC, Intel Xeon)."]}